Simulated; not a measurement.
{"formula": "KTlAs2O7", "space_group": "P1", "property": "Bader charges", "method": {"name": "r²SCAN, with Bader's analysis of the density", "program": "our DFT code", "known_error": "In our tests on over 100 crystals, our DFT code's and VASP's mean charges of an element differed by 0.01 e in the median, and by about 0.3 e at most, in perchlorates, where our DFT code's match a calculation with all the electrons."}, "notes": ["Sites are numbered by element in the order of the structure's list, and are given only where an element's atoms differ by 0.05 e or more.", "A Bader charge is not an oxidation state: in a salt it's usually smaller, and in an alloy it also counts how the atoms share the space.", "Our own script averages the atoms' charges, and gives any maximum of the density on a bond between two like atoms of a non-metal or metalloid to those atoms.", "The values leave out spin–orbit coupling.", "The remaining notes are on the crystal's structure and ground state.", "The gap in r²SCAN is typically 20 to 30% too narrow, by our tests."], "caution": "The crystal's structure or ground state is in some doubt; see the notes after the results.", "structure": {"cell": {"a": 6.68, "b": 6.755, "c": 8.324, "alpha": 96.32, "beta": 100.41, "gamma": 107.97}, "sites": [["K", "1a", 0, 0, 0], ["K", "1a", 0.1163, 0.9003, 0.5597], ["Tl", "1a", 0.4224, 0.5977, 0.8223], ["Tl", "1a", 0.7049, 0.2196, 0.3777], ["As", "1a", 0.258, 0.3748, 0.403], ["As", "1a", 0.5205, 0.151, 0.931], ["As", "1a", 0.6189, 0.6749, 0.2687], ["As", "1a", 0.8781, 0.4624, 0.7968], ["O", "1a", 0.1266, 0.6287, 0.8924], ["O", "1a", 0.2592, 0.5615, 0.5525], ["O", "1a", 0.3355, 0.2529, 0.8418], ["O", "1a", 0.3519, 0.5009, 0.2429], ["O", "1a", 0.4096, 0.2292, 0.4666], ["O", "1a", 0.4854, 0.1114, 0.1193], ["O", "1a", 0.5086, 0.9402, 0.8], ["O", "1a", 0.6441, 0.719, 0.0789], ["O", "1a", 0.6546, 0.8886, 0.4069], ["O", "1a", 0.7314, 0.6169, 0.7455], ["O", "1a", 0.7921, 0.5583, 0.3519], ["O", "1a", 0.7851, 0.3315, 0.9571], ["O", "1a", 0.8754, 0.2739, 0.6489], ["O", "1a", 1.0113, 0.2078, 0.305]], "relaxed_in": "r²SCAN", "starting_structure": "a guess, made by putting other elements into another crystal's structure, and relaxing or resizing it with learned potentials"}, "values": {"mean_charges_e": {"K": 0.9, "Tl": 1.8, "As": 2.8, "O": -1.18}, "charges_of_unlike_sites_e": {"O1": -1.17, "O2": -1.17, "O3": -1.19, "O4": -1.21, "O5": -1.19, "O6": -1.19, "O7": -1.18, "O8": -1.2, "O9": -1.16, "O10": -1.17, "O11": -1.18, "O12": -1.21, "O13": -1.16, "O14": -1.19}, "mean_basin_volumes_Å3": {"K": 20.8, "Tl": 15.3, "As": 8.0, "O": 16.6}}, "ground_state": {"method": "r²SCAN", "program": "our DFT code", "energy_above_hull_meV_per_atom": 0, "magnetic_order": "none"}, "notes_on_the_results": {"notes": ["The basins leave out 3% of the cell, where the density is under 0.001 electrons per bohr³.", "The remaining notes are on the crystal's structure and ground state.", "The crystal's relaxation moved far from the starting structure."]}, "run_times": {"this_property": ["Our DFT code, r²SCAN single point with Bader charges (22 atoms, 120 k-points): 53 s on 16 vCPUs (Intel Xeon)."]}}